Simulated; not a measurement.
{"capacitor": "A film of polar (Pca2₁) Hf₀.₅Zr₀.₅O₂ (111), 6 cation planes thick, at the polar bulk's lattice, between Rh(111) electrodes, polarised upwards, with one O vacancy in the outermost layer at the top face", "model": "It's a periodic stack at 0 K, which starts as one domain with abrupt, coherent interfaces, though the search may move their outermost anions. One slab of the electrode joins the film's top to the next image's bottom, which shorts the capacitor. The cell's area is 45.3 Å², each plane has 4 of the film's cations, and the electrodes are strained onto it. The alloy is one ordered arrangement, with the same composition in every layer, so its gap can differ from a random alloy's. Unless a change is named, the film starts stoichiometric, with each face ending in a whole plane of O, one for each outermost cation. Its polar axis is at about 55° to its normal. Polarisation is counted from the cubic fluorite's, with every O kept between its two planes of cations.", "method": "Plane-wave PAW DFT in VASP 6.6.1 at 520 eV, with 4 irreducible k-points, Gaussian smearing of 0.15 eV and no spin. For each face the learned potential PET-MAD proposed structures, from a basin-hopping search of the registry and the outermost atoms' places, at one orientation of the electrode. Where it found several low ones, they were ranked by three DFT steps each, in a film of 4 cation planes whose middle was held as in the bulk. The whole stack's atoms and its third cell vector were then relaxed in r²SCAN+rVV10, with PET-MAD proposing the steps. Every other method is a single point on that structure. In that relaxed stack PET-MAD tried 8 anions to take. After three DFT steps its best starts had 0.00 eV, 0.17 eV, 2.03 eV (from the unrelaxed site), 0.00 eV and 0.01 eV over the one that was relaxed in r²SCAN+rVV10, as a neutral cell. The defect repeats every 45 Å² (2.2×10¹⁴ cm⁻²), with its nearest image 7.1 Å away. A defect can trade electrons with the electrodes, and a charged one is then a sheet of charge, which can cost more than a dilute one would. The O goes to O₂ at 0 K, with no zero-point energy or correction of the molecule's binding. Where atoms took each other's sites, the defect is given where it ended. The emptied site is carried with the cation planes beside it. The bands' shifts are those of the electrostatic potential at the cations. A barrier is the distance from the Fermi level to the film's band edge, extrapolated to its outermost cations along the straight line of the electrostatic potential at its middle's atoms, whose slope is the field. In a polar (001) fluorite that line is fitted with a tail from each face, which falls to 31% a plane, so its field is the one that the middle would have without the faces' distortions. r²SCAN+rVV10's edges are those of a crystal that repeats the film's middle, on a Γ-centred mesh and without spin–orbit coupling. A layer's offset is null where it lacks a fifth or more of the bulk's anions. The outermost layer has the O on both sides of the outermost cations.", "known_errors": "These energies have no measured values to be checked against. Faces of nearly the same energy can have very different barriers, and the search can miss a lower one. Between HfO₂, Hf₀.₅Zr₀.₅O₂ and ZrO₂ on one electrode, beyond the usual shift between those films, 30% of the barriers differed by over 0.25 eV (14% of their mean), and the worst by 2.5 eV, which can reverse the change on switching. So such a difference may come from the face that was found, and not from the film or electrode.", "numerical_checks": "The relaxation took 4 DFT points, and left a largest force of 0.017 eV/Å. A single point with spin ended with no moment over 0.05 µB.", "the_film's_bulk": {"lattice": "stress-free", "atoms_in_its_cell": 12, "that_cell's_r²SCAN+rVV10_edges_A": [5.245, 5.035, 5.057], "angles_deg": [90.0, 90.0, 90.0], "gaps_eV": {"r²SCAN+rVV10": 4.59, "PBEsol": 4.03, "LDA": 3.97, "RPBE": 4.14, "TASK": 5.33, "HSE06": 5.75}, "the_polar_phase's_r²SCAN+rVV10_polarisation_across_the_film_uC_per_cm2": 31.9, "its_PBEsol_optical_permittivity": 5.31}, "the_electrodes": {"crystal": "fcc Rh", "face": "Rh(111)", "r²SCAN+rVV10_bulk_a_b_c_A": [3.795, 3.795, 3.795], "principal_strains_to_fit_the_film_percent": [3.2, 0.5], "atomic_planes": 5, "atoms_in_its_first_plane": {"Rh": 7}}, "energy_to_make_it_eV": {"r²SCAN+rVV10": 3.64, "PBEsol": 3.29, "LDA": 3.7, "RPBE": 2.9, "the_methods_agree_in_sign": "yes", "PBEsol_on_a_finer_k-mesh": 3.27}, "without_the_defect": {"outcome": "It stays polar, with 105% of the bulk's polarisation across its middle.", "r²SCAN+rVV10_barriers_at_the_bottom_and_top_eV": {"for_electrons": [2.06, 2.16], "for_holes": [2.53, 2.43]}, "r²SCAN+rVV10_upward_field_MV_per_cm": 0.7}, "r²SCAN+rVV10_surroundings": {"the_emptied_site": {"height_above_the_bottom_cation_plane_A": 15.49, "its_nearest_atoms_before_A": "Rh 2.04; Zr 2.05; Hf 2.06; O 2.55; O 2.63; Zr 2.69; O 2.69; O 2.80", "and_after_A": "Rh 1.78; Hf 2.05; Zr 2.07; O 2.20; O 2.57; O 2.69; Zr 2.73; O 2.80"}, "electrons_that_the_electrode's_own_atoms_gain_at_the_bottom_and_top_by_Bader": [0.01, 0.82], "cation_planes_from_the_bottom": {"height_A": [0.0, 2.96, 5.91, 8.86, 11.81, 14.76], "cations'_offset_above_their_layer's_anions_A": [0.14, 0.17, 0.17, 0.17, 0.17, 0.22], "that_offset_in_the_bulk_A": [0.17, 0.17, 0.17, 0.17, 0.17, 0.17], "states_at_the_Fermi_level_per_eV_and_cation": [0.051, 0.003, 0.00015, 0.00022, 0.0053, 0.092], "cations'_mean_Bader_charge_e": [2.59, 2.67, 2.67, 2.67, 2.67, 2.46], "that_offset_without_the_defect_A": [0.14, 0.18, 0.18, 0.18, 0.17, 0.23], "the_defect's_shift_of_the_bands_against_the_Fermi_level_eV": [-0.03, -0.07, -0.1, -0.11, -0.11, -0.03]}}, "r²SCAN+rVV10_structure": {"formula": "O47Hf12Zr12Rh35", "cell_A": [[-3.486, 6.227, 0.0], [-7.27, 0.0, 0.0], [1.283, -2.701, 28.861]], "only_these_atoms_are_printed": "those within 4.5 Å of the defect", "the_emptied_site_x_y_z_A": [-2.97, 1.73, 15.49], "atoms_x_y_z_A": "O -5.15 1.31 11.65; Hf -3.20 2.15 11.66; O -1.43 1.35 12.68; O -10.16 5.27 12.78; O -3.69 2.58 13.59; O -7.67 6.05 13.83; O -6.59 2.22 13.92; O -5.04 5.52 14.11; O -8.65 3.49 14.50; Hf -6.76 4.31 14.63; Zr -3.24 4.34 14.75; Zr -1.06 1.31 14.79; Hf -4.89 1.38 14.86; O -6.58 0.17 15.27; O -5.04 3.44 15.42; Rh -3.36 1.40 17.19; Rh -7.46 4.96 17.30; Rh -6.04 0.47 17.30; Rh -8.08 2.30 17.34; Rh -4.88 5.88 17.38; Rh -5.41 3.20 17.39; Rh -2.79 4.06 17.42; Rh -4.47 0.25 19.45; Rh -3.88 2.88 19.50; Rh -1.83 1.12 19.53"}, "run_times": ["r²SCAN+rVV10 relaxation of the film's bulk crystal in VASP (12 atoms): 830 s on 32 vCPUs (AMD EPYC).", "r²SCAN+rVV10, PBEsol, LDA, RPBE, TASK band edges of the film's bulk crystal in VASP (12 atoms): 117 s on 32 vCPUs (AMD EPYC).", "HSE06 band edges of the film's bulk crystal in VASP (12 atoms): 3,415 s on 32 vCPUs (AMD EPYC).", "r²SCAN+rVV10 Berry phases and PBEsol optical permittivity of the film's bulk crystal in VASP (12 atoms): 938 s on 32 vCPUs (AMD EPYC).", "r²SCAN+rVV10 relaxation of an electrode's bulk crystal in VASP (4 atoms): 387 s on 16 vCPUs (AMD EPYC).", "r²SCAN+rVV10 relaxation and single points of a molecule in VASP (2 atoms): 313 s on 16 vCPUs (AMD EPYC).", "search for an interface's structure with the learned potential PET-MAD, 2 runs (71 atoms): 302 to 363 s each on 32 vCPUs (AMD EPYC).", "first relaxation of a capacitor with the learned potential PET-MAD, 7 runs (83 to 107 atoms): 12 to 28 s each on 8 vCPUs (AMD EPYC, Intel Xeon).", "r²SCAN+rVV10 relaxation of a capacitor in VASP, with steps from PET-MAD, 12 runs (83 to 107 atoms): 942 to 3,827 s each on 32 vCPUs (AMD EPYC, Intel Xeon).", "search for a defect's site with the learned potential PET-MAD, 2 runs (107 atoms): 86 to 88 s each on 32 vCPUs (Intel Xeon).", "r²SCAN+rVV10 single point of a capacitor in VASP, with Bader charges by critic2, 2 runs (106 to 107 atoms): 720 to 1,109 s each on 32 vCPUs (Intel Xeon).", "PBEsol, LDA, RPBE single points of a capacitor in VASP, 2 runs (106 to 107 atoms): 1,151 to 1,217 s each on 32 vCPUs (AMD EPYC).", "PBEsol single point of a capacitor in VASP, 2 runs (106 to 107 atoms): 571 to 1,117 s each on 32 vCPUs (AMD EPYC, Intel Xeon).", "r²SCAN+rVV10 single point of a capacitor with spin in VASP, 2 runs (106 to 107 atoms): 2,311 to 2,887 s each on 32 vCPUs (AMD EPYC, Intel Xeon).", "TASK single point of a capacitor in VASP (107 atoms): 729 s on 32 vCPUs (Intel Xeon).", "r²SCAN+rVV10 band edges and Berry phase of a crystal that repeats the film's middle in VASP (12 atoms): 97 s on 32 vCPUs (AMD EPYC)."]}